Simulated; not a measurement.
{"film": "amorphous In–Ga–Zn oxide (In:Ga:Zn = 4:2:3)", "defect": "one H in an oxygen vacancy", "series": "Single H atoms in oxygen vacancies in amorphous In–Ga–Zn oxide (In:Ga:Zn = 4:2:3), from site to site", "method": "Plane-wave PAW DFT in our DFT code, at the one k-point (¼, ¼, ¼) and at the film's own fixed lattice. r²SCAN found the structures, with the middle of a smooth cutoff at 330 eV in the searches and then at 540 eV. HSE06, DD-PBE0 and HISS are single points at those structures, at 510 eV. DD-PBE0 has 1/ε∞ = 0.267 of exact exchange, by the film's calculated ε∞, and HISS is a double range-separated hybrid. An even number of electrons was relaxed without spin, and then tested for a lower magnetic state in r²SCAN, but in the hybrids only at saddles with a narrow gap. \"HSE06, relaxed\" is no single point, but has each structure converged again in HSE06. At each charge DFT relaxed starting structures about the site, and for a full shell that stayed there a learned potential proposed more. The lowest form at the site was taken, which needn't be the lowest in the cell. Where hops were searched, it then settled, step by step, into any lower minimum that it reaches with its electrons kept, either over less than 0.2 eV or, if that minimum is no hop away, by a way no higher than its lowest hop. Values are for the settled form unless they say otherwise. Only forms with the H on metal were searched, and a hydroxyl beside trapped electrons may lie lower. Further electrons count as the defect's if a metal within 4.2 Å of the H has a good share of them, so their trap may be a new bond beside it. Some starts at −1 moved metals or an O by 1 to 3 Å to make room for one, and how fast such a form arises is unknown. The learned potential followed up only the first round of those starts, and only where that gave a new or lower form. A hop moves an O or H by over 1.5 Å to another site, or changes what an H is bonded to. It keeps any trapped electrons at every minimum and saddle on its way, and in r²SCAN has a barrier back of at least 0.15 eV. Its barrier is r²SCAN's highest saddle over the start, with no zero-point energy or correction for images. Where it has several, those within 0.1 eV of that one were tested too, and some lower ones, as where its prefactor is large. Its rate adds the waiting time over any of them that lengthens the wait by a quarter or more in some method. An untested one may still be the slowest. A rate is along that one way, and counts no time in any minimum but the start. A hop's end may fall further. A single hop may be undone, so these aren't the activation energies of diffusion. Climbing-image nudged elastic bands (NEBs) ran towards the likeliest neighbouring minima. A saddle was sought at each hump, and any that converged was relaxed down both sides, until saddles, or NEBs with no hump, joined the two ends, or a few rounds had run. The lowest hops found are given, with each sort of end in turn. Rates are from harmonic transition-state theory with quantum modes and no thermal expansion, times Skodje and Truhlar's tunnelling factor for a parabolic barrier. A prefactor is one saddle's rate divided by exp(−barrier/kT), so it includes the zero-point energy, which the barrier leaves out. Every method's rate has r²SCAN's prefactor, in which any other mode within 15 cm⁻¹ of zero counts as 15. The modes are the whole cell's, at the lower cutoff. Structures and charges are r²SCAN's. In, Ga and Zn count as bonded to O within 2.65, 2.35 and 2.5 Å, and to H within 2.45, 2.2 and 2.25. A bond to O is broken or made if it passes that by 0.15 Å on both sides. Coordinates are in Å from the O, the vacant site, the H or the middle of two H.", "film's_making": "The film is modelled by 6 cubic, periodic and stoichiometric cells of 168 atoms, with no surface and no hydrogen of their own. A learned potential cooled each from a melt, at 10 K/ps from 1,900 to 700 K, at no pressure. 2 more of this film's cells were dropped for beginning to crystallise. r²SCAN relaxed the cells to zero pressure, though a cube keeps a shear stress of about 1 GPa, and aged them: it put a vacancy (neutral, and +2) or a proton at each O, or a hydride beside each metal atom, relaxed, undid that and relaxed again, and kept any form that was over 0.04 eV lower with no O–O or metal–metal bond. A wider search can still find lower ones. A sputtered or ALD film isn't made so, and its structure may differ.", "known_errors": "At 34 sites r²SCAN's search was repeated with twice the effort and another seed. Of their 50 lowest barriers, 37 stayed within 0.05 eV. The rest moved by a median of 24%, and three several-fold, mostly as the defect began in another form. At the full cutoff and with opposite finite differences, 12 hops' r²SCAN prefactors moved by 0.08 of a decade (root mean square; 20%), but the harmonic approximation itself wasn't tested. Converged again in cells eight times as large, in r²SCAN at the lower cutoff, 61 barriers moved by 0.10 eV (root mean square; 12% of their mean), and most where the defect rearranges the film widely. Nine more had saddles whose filled level lay over r²SCAN's conduction edge or within 0.3 eV of it, and at least four of those ionised. Even with their electrons kept at the defect, the nine fell by 25% on average (17% in HSE06 at those structures), and two by over 75%. At the same structures, 31 r²SCAN barriers differed in VASP by 0.05 eV (root mean square; 6%). Against the RPA at the same structures, 36 barriers of defects with H were on average 12% lower in r²SCAN, and 7 to 8% in HSE06 and DD-PBE0, while HISS's scattered by 12%. For 24 of bare vacancies, the root mean square difference was 5% in HSE06 and DD-PBE0, 10% in r²SCAN and 14% in HISS.", "lab_check": "We found no measured barrier or rate that is known to be this defect's, so these values are unchecked. Models of films' anneals and transistors' drift that were built on like calculations have missed their tests against measurements.", "cell": {"atoms": "In32 Ga16 Zn24 O96", "side_Å": 13.03, "film's_density_g/cm³": 6.04}, "site": "cell 6, site 152 (InGaZn2), an O that was chosen at random, apart from its cell's others", "charges": [{"charge": "+1", "start": {"vacant_O_site_in_the_perfect_film": {"its_metals_(and_how_many_O_each_has)": "Ga at 1.82 Å (4 O), Zn at 1.97 Å (4 O), Zn at 2.02 Å (5 O), In at 2.26 Å (6 O)", "Bader_charge_e": -1.3, "electron's_potential_energy_over_the_mean_at_O_eV": -0.14}, "hydrogen_is": "H on metal", "hydrogen": [{"nearest_O_Å": 2.591, "its_metals": "Ga at 1.58 Å (3 O), Zn at 1.96 Å (3 O)", "Bader_charge_e": -0.43}]}, "search": "36 relaxations at neighbouring places, 29 NEBs and 34 saddles", "hops": [{"hop": "from H on metal to a hydroxyl", "saddles_on_the_way": 1, "H_moves_Å": [2.5], "film's_change": {"furthest_move": "Zn by 0.62 Å", "move_over_0.5_Å": "1 Zn", "bonds_broken": "1 Zn–O"}, "saddle": {"its_unstable_mode_moves_most": "H", "hydrogen": [{"nearest_O_Å": 1.394, "next_O_Å": 2.58, "between_those_O_Å": 3.35, "nearest_O's_metals": "Zn at 1.96 Å (4 O), In at 2.09 Å (5 O), In at 2.16 Å (5 O)", "its_metals": "Ga at 1.84 Å (3 O), In at 2.42 Å (5 O)", "Bader_charge_e": 0.07}], "atoms_within_3.5_Å_of_the_moving_H_xyz": "H 0.00 0.00 0.00; O 1.04 0.91 0.17; Ga -0.79 -1.63 -0.32; Zn -2.33 0.58 0.15; In 0.35 1.12 2.12; O 0.88 -2.33 -0.67; O -1.60 1.81 1.44; O 0.94 0.67 -2.65; In 1.02 2.45 -1.35; Zn 2.99 0.76 0.35; O -1.91 -1.88 -1.78; Zn 1.94 -2.40 0.97; O -2.48 1.26 -1.83; O 0.86 -2.18 2.57", "imaginary_wavenumber_cm⁻¹": 1274}, "end": {"hydrogen_is": "a hydroxyl", "hydrogen": [{"nearest_O_Å": 0.992, "next_O_Å": 1.89, "between_those_O_Å": 2.84, "nearest_O's_metals": "Zn at 1.99 Å (4 O), In at 2.17 Å (5 O), In at 2.23 Å (5 O)", "Bader_charge_e": 0.63}], "trapped_electrons": {"of_the_highest_filled_level": "Ga with 3 O has 23% (and gains 0.80 e), Zn with 2 O has 17% (and gains 0.34 e)", "closest_of_those_metals": "Ga–Zn at 2.46 Å, against 3.17 in the perfect film"}}, "end_over_the_start_eV": {"r²SCAN": 0.06, "HSE06": 0.0, "DD-PBE0": 0.02, "HISS": 0.16, "HSE06, relaxed": 0.01}, "barrier_eV": {"r²SCAN": 1.16, "HSE06": 1.24, "DD-PBE0": 1.28, "HISS": 1.54, "HSE06, relaxed": 1.25}, "barrier's_range_across_methods": {"eV": 0.38, "percent_of_their_mean": 29}, "zero-point_change_eV": -0.11, "rates": {"100 °C": {"prefactor_THz": 750.0, "log10_of_the_rate_per_second": {"r²SCAN": -0.8, "HSE06": -1.9, "DD-PBE0": -2.4, "HISS": -5.9, "HSE06, relaxed": -2.0}, "range_in_decades": 5.1, "H's_rate_over_D's": 4.4}, "250 °C": {"prefactor_THz": 190.0, "log10_of_the_rate_per_second": {"r²SCAN": 3.1, "HSE06": 2.3, "DD-PBE0": 2.0, "HISS": -0.5, "HSE06, relaxed": 2.3}, "range_in_decades": 3.6, "H's_rate_over_D's": 2.4}, "400 °C": {"prefactor_THz": 110.0, "log10_of_the_rate_per_second": {"r²SCAN": 5.3, "HSE06": 4.7, "DD-PBE0": 4.5, "HISS": 2.5, "HSE06, relaxed": 4.7}, "range_in_decades": 2.8, "H's_rate_over_D's": 1.9}}}, {"hop": "from H on metal to a hydroxyl", "saddles_on_the_way": 1, "H_moves_Å": [3.22], "film's_change": {"furthest_move": "Zn by 1.24 Å", "move_over_0.5_Å": "1 Zn and 2 O", "bonds_broken": "2 In–O and 1 Zn–O", "bonds_made": "1 In–O and 2 Zn–O"}, "saddle": {"its_unstable_mode_moves_most": "H", "hydrogen": [{"nearest_O_Å": 1.392, "next_O_Å": 2.67, "between_those_O_Å": 2.73, "nearest_O's_metals": "In at 2.09 Å (4 O), In at 2.16 Å (5 O), In at 2.37 Å (6 O)", "its_metals": "Ga at 1.98 Å (3 O), In at 2.43 Å (5 O)", "Bader_charge_e": 0.09}], "atoms_within_3.5_Å_of_the_moving_H_xyz": "H 0.00 0.00 0.00; O 0.26 0.54 1.26; Ga 0.14 -0.92 -1.75; In 1.55 1.87 0.15; Zn 0.25 -2.38 0.64; Zn -1.47 1.45 -1.48; O -0.45 2.60 -0.38; O 2.03 -1.57 0.81; O -0.55 -2.73 -1.12; In -1.08 1.85 2.17; In 2.02 -0.34 2.57; O -1.07 -2.40 1.99; O 1.83 -1.38 -2.37; O 2.39 1.78 -1.68; O -3.33 -0.55 0.77", "imaginary_wavenumber_cm⁻¹": 1412}, "end": {"hydrogen_is": "a hydroxyl", "hydrogen": [{"nearest_O_Å": 0.996, "next_O_Å": 1.74, "between_those_O_Å": 2.69, "nearest_O's_metals": "In at 2.07 Å (5 O), In at 2.22 Å (6 O)", "Bader_charge_e": 0.63}], "trapped_electrons": {"of_the_highest_filled_level": "Ga with 3 O has 23% (and gains 0.79 e), Zn with 3 O has 17% (and gains 0.34 e)", "closest_of_those_metals": "Ga–Zn at 2.48 Å, against 3.17 in the perfect film"}}, "end_over_the_start_eV": {"r²SCAN": 0.04, "HSE06": -0.04, "DD-PBE0": -0.02, "HISS": 0.13, "HSE06, relaxed": -0.04}, "barrier_eV": {"r²SCAN": 1.3, "HSE06": 1.41, "DD-PBE0": 1.45, "HISS": 1.75, "HSE06, relaxed": 1.41}, "barrier's_range_across_methods": {"eV": 0.44, "percent_of_their_mean": 30}, "zero-point_change_eV": -0.12, "rates": {"100 °C": {"prefactor_THz": 13000.0, "log10_of_the_rate_per_second": {"r²SCAN": -1.5, "HSE06": -2.9, "DD-PBE0": -3.5, "HISS": -7.5, "HSE06, relaxed": -3.0}, "range_in_decades": 6.0, "H's_rate_over_D's": 6.5}, "250 °C": {"prefactor_THz": 2200.0, "log10_of_the_rate_per_second": {"r²SCAN": 2.8, "HSE06": 1.8, "DD-PBE0": 1.4, "HISS": -1.5, "HSE06, relaxed": 1.7}, "range_in_decades": 4.3, "H's_rate_over_D's": 2.6}, "400 °C": {"prefactor_THz": 1200.0, "log10_of_the_rate_per_second": {"r²SCAN": 5.3, "HSE06": 4.5, "DD-PBE0": 4.2, "HISS": 2.0, "HSE06, relaxed": 4.5}, "range_in_decades": 3.3, "H's_rate_over_D's": 2.0}}, "notes": ["Its prefactor is unusually large, as the modes are much softer at the saddle. The harmonic rate may be too high."]}, {"hop": "H moves among the metals", "saddles_on_the_way": 1, "H_moves_Å": [4.15], "film's_change": {"furthest_move": "Zn by 0.65 Å", "move_over_0.5_Å": "1 Zn", "bonds_broken": "1 Zn–O", "bonds_made": "1 In–O and 1 Zn–O"}, "saddle": {"its_unstable_mode_moves_most": "H", "hydrogen": [{"nearest_O_Å": 2.082, "its_metals": "Zn at 1.50 Å (2 O)", "Bader_charge_e": -0.3}], "atoms_within_3.5_Å_of_the_moving_H_xyz": "H 0.00 0.00 0.00; Zn -0.78 -1.00 -0.81; O 0.76 0.79 1.77; In 0.02 2.41 0.84; O -0.69 -0.34 -2.73; In 2.48 -0.35 1.53; O 3.22 -0.45 -0.38; O -1.99 0.10 2.60; O -1.87 -2.47 -1.12; O -0.22 3.13 -1.09; In -0.73 1.79 -2.77; In -0.08 -0.18 3.44", "imaginary_wavenumber_cm⁻¹": 109}, "end": {"hydrogen_is": "H on metal", "hydrogen": [{"nearest_O_Å": 2.575, "its_metals": "Zn at 1.66 Å (3 O), In at 2.17 Å (4 O)", "Bader_charge_e": -0.46}]}, "end_over_the_start_eV": {"r²SCAN": 1.38, "HSE06": 1.43, "DD-PBE0": 1.45, "HISS": 1.57, "HSE06, relaxed": 1.42}, "barrier_eV": {"r²SCAN": 2.22, "HSE06": 2.34, "DD-PBE0": 2.34, "HISS": 2.43, "HSE06, relaxed": 2.35}, "barrier's_range_across_methods": {"eV": 0.21, "percent_of_their_mean": 9}, "zero-point_change_eV": -0.01, "rates": {"100 °C": {"prefactor_THz": 1.9, "log10_of_the_rate_per_second": {"r²SCAN": -17.7, "HSE06": -19.3, "DD-PBE0": -19.3, "HISS": -20.6, "HSE06, relaxed": -19.5}, "range_in_decades": 2.9, "H's_rate_over_D's": 1.2}, "250 °C": {"prefactor_THz": 1.9, "log10_of_the_rate_per_second": {"r²SCAN": -9.1, "HSE06": -10.2, "DD-PBE0": -10.2, "HISS": -11.2, "HSE06, relaxed": -10.4}, "range_in_decades": 2.0, "H's_rate_over_D's": 1.1}, "400 °C": {"prefactor_THz": 1.9, "log10_of_the_rate_per_second": {"r²SCAN": -4.3, "HSE06": -5.2, "DD-PBE0": -5.2, "HISS": -5.9, "HSE06, relaxed": -5.3}, "range_in_decades": 1.6, "H's_rate_over_D's": 1.1}}}]}], "note_on_the_runs": "A run of rough relaxations has up to four, with the time of all and the steps of the longest.", "run_times": ["rough r²SCAN relaxations of a search, in our DFT code, 9 runs (168 atoms): 330 to 621 s each on 8 vCPUs (AMD EPYC).", "rough r²SCAN bands, with their saddles and descents, in our DFT code, 29 runs (168 atoms): 147 to 2,426 s each on 8 vCPUs (AMD EPYC, Intel Xeon).", "r²SCAN saddle search and single point, in our DFT code, 3 runs (168 atoms): 300 to 451 s each on 8 vCPUs (AMD EPYC, Intel Xeon).", "single points in HSE06, DD-PBE0, HISS, with the search for lower states, in our DFT code, 6 runs (168 atoms): 38 to 49 s each on one H200.", "HSE06 saddle search and single point, in our DFT code, 3 runs (168 atoms): 32 to 37 s each on one H200.", "r²SCAN relaxation and single point, in our DFT code, 3 runs (168 atoms): 252 to 302 s each on 8 vCPUs (AMD EPYC).", "HSE06 relaxation and single point, in our DFT code, 3 runs (168 atoms): 22 to 29 s each on one H200.", "the whole cell's rough r²SCAN force constants, by finite differences, in our DFT code, 4 runs (168 atoms): 172 to 190 s each on one H200."]}